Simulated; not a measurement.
{"series": "Adsorption of water and the alcohols, ROH, on GaN(0001), with three F for every four top Ga atoms", "what_changes": "the group R", "about": "These values are gathered from the members' own records, and the series may have further members that aren't given here. A pair of members is compared in the methods that have both. The methods disagree on it if two put it in opposite orders, each by more than any stated margin, and it's otherwise too close to tell if one is within that margin. Signs are counted likewise. A percentage is null where the mean size is within the margin. Agreement between methods doesn't show that they're right.", "quantities": [{"quantity": "adsorption energy, in eV", "methods_and_checks": ["Plane-wave PAW DFT, with one adsorbate in a periodic slab's cell. A learned potential proposed the poses, r²SCAN+rVV10 relaxed the best, and the other functionals took its lowest structure, which they relaxed again on metals and left as it was elsewhere, so another form may be lower in them. Each value is for the lowest structure found in which the adsorbate stays whole, counted from the clean slab and the free adsorbate, and is negative for binding. A member that reacted in every start, or in effect in its lowest structure, is missing. Reactions weren't searched for and no barrier was calculated, so a member with no remark on a lower product may be only metastable too. Members can also differ in their cell, as each one's coverage shows, and unlike surfaces in their slab's thickness and in how fully they're ended."], "members": [{"member": "H2O", "note": "1.0 per nm²; O bonded to the surface's Ga at 1.93 Å, hydrogen-bonded, with 2 Ga–F bonds of the slab opened; its class is unchecked against measurements", "r²SCAN+rVV10": -1.94, "rev-vdW-DF2": -1.67, "RPBE-D3": -1.57, "HSE06-D3": -1.9, "ωB97M-V": -1.85}, {"member": "MeOH", "note": "1.0 per nm²; O bonded to the surface's Ga at 1.92 Å, hydrogen-bonded, with 3 Ga–F bonds of the slab opened; its class is unchecked against measurements", "r²SCAN+rVV10": -1.98, "rev-vdW-DF2": -1.73, "RPBE-D3": -1.69, "HSE06-D3": -2.0, "ωB97M-V": -1.93}, {"member": "EtOH", "note": "1.0 per nm²; O bonded to the surface's Ga at 1.91 Å, hydrogen-bonded, with 3 Ga–F bonds of the slab opened; its class is unchecked against measurements", "r²SCAN+rVV10": -2.11, "rev-vdW-DF2": -1.84, "RPBE-D3": -1.81, "HSE06-D3": -2.13, "ωB97M-V": -2.05}], "agreement": {"margin": 0.05, "all methods": {"on_each_member's_sign": {"agree": 3, "disagree": 0}, "on_each_pair's_order": {"agree": 2, "disagree": 0, "too_close_to_tell": 1}}, "rev-vdW-DF2 against r²SCAN+rVV10": {"on_each_member's_sign": {"agree": 3, "disagree": 0}, "on_each_pair's_order": {"agree": 2, "disagree": 0, "too_close_to_tell": 1}, "mean_difference": 0.263, "mean_absolute_difference_as_percent_of_the_mean_size": 13.1, "mean_absolute_difference_in_changes_between_members_as_percent_of_their_mean_size": 11.8}, "RPBE-D3 against r²SCAN+rVV10": {"on_each_member's_sign": {"agree": 3, "disagree": 0}, "on_each_pair's_order": {"agree": 2, "disagree": 0, "too_close_to_tell": 1}, "mean_difference": 0.32, "mean_absolute_difference_as_percent_of_the_mean_size": 15.9, "mean_absolute_difference_in_changes_between_members_as_percent_of_their_mean_size": 47.1}, "HSE06-D3 against r²SCAN+rVV10": {"on_each_member's_sign": {"agree": 3, "disagree": 0}, "on_each_pair's_order": {"agree": 2, "disagree": 0, "too_close_to_tell": 1}, "mean_difference": 0.0, "mean_absolute_difference_as_percent_of_the_mean_size": 1.3, "mean_absolute_difference_in_changes_between_members_as_percent_of_their_mean_size": 35.3}, "ωB97M-V against r²SCAN+rVV10": {"on_each_member's_sign": {"agree": 3, "disagree": 0}, "on_each_pair's_order": {"agree": 2, "disagree": 0, "too_close_to_tell": 1}, "mean_difference": 0.0667, "mean_absolute_difference_as_percent_of_the_mean_size": 3.3, "mean_absolute_difference_in_changes_between_members_as_percent_of_their_mean_size": 23.5}}}]}